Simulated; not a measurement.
{"material": "P4₂/mnm V₈N(110) on Ima2 Ba₂In₂O₅(100)", "family": "metals on semiconductors and insulators", "design": {"substrate": "Ba2In2O5", "film": "V8N", "fit": 1}, "method": "One abrupt interface between two stoichiometric slabs in vacuum, at 0 K, with the film strained to the substrate. Indices are on the axes of each space group's standard setting. Each crystal was relaxed beforehand in r²SCAN+rVV10 in VASP. The learned potential PET-MAD ranked its faces and endings, and with D3 chose the arrangement, and but for magnetic metals and some other magnets set the film's thinning and inner displacements and each slab's far face, which DFT holds as they are. r²SCAN+rVV10 in our DFT code (PAW, 480 eV, dipole correction) relaxed up to 6 Å on each side of the interface, and the same atoms of each slab alone, for up to three pairs of endings. The values are those of the pair with the highest work of separation less the cost of its two cuts, which is the potential's less what the bare slabs gain in DFT. Band edges are those of the unstrained bulk crystals in HSE06, plus any spin–orbit shift from r²SCAN in VASP, lined up by the atoms' potentials in each slab's middle, and followed to the interface along any field there.", "check_against_measurements": {"summary": "The barriers were compared with published measurements on 249 pairs, whatever face was measured and with a pair's two barriers related by its measured gap, and were 0.45 eV off for electrons and 0.53 for holes (root mean square), with the largest misses on wide gaps. Their differences between two substrates under one metal beat predicting none, though for electrons only narrowly without the gaps of over 5 eV, but those between two metals on one substrate didn't: they were 0.44 eV off against 0.38, though 70% of those measured at 0.2 eV or more had the right sign. The works were compared with those of 62 pairs, mostly from liquid drops on ceramics or glass and then raised by 28% (the median by which the solid metals' calculated surface energies exceed their liquids' measured surface tensions), and were 0.76 J/m² too high on average, most of all on nitrides, SiC and diamond, and their differences were worse than predicting none (1.04 against 0.54 J/m²). The dipole is unchecked. Where two metals' barriers were calculated to differ by 0.65 eV or more, the measured difference was typically a third of that, so a ranking of metals is the calculation's, and may not hold in real contacts. The 25 electron barriers that were calculated at 0.6 eV or less, with 1.5 eV or more for holes, were 0.5 eV too low on average. About a fifth of the library was added after this comparison: most of its magnets, ordered alloys and semimetals, every crystal of over 24 atoms, and those with Pr, Nd or a noble gas. Eleven electron barriers with those metals, seven of them Cr's, were then 0.77 eV off, or 0.43 without Cr on BN, which was 2.2 eV too low. Three more were stopped unfinished.", "properties": {"electron barrier": {"bar": "missed, with an error in a change of substrate of 0.63 eV, against a bar of 0.40 and 1.31 for predicting no change", "least_change_taken_as_resolved": "0.65 eV"}, "hole barrier": {"bar": "missed, with an error in a change of substrate of 0.80 eV, against a bar of 0.40 and 1.71 for predicting no change", "least_change_taken_as_resolved": "0.8 eV"}}, "failed": {"a barrier's change between two metals on one substrate": "an error of 0.44 eV, against a bar of 0.40 and 0.38 for predicting no change", "work of separation": "an error in a change of 1.04 J/m², against a bar of 0.45 and 0.54 for predicting no change"}}, "known_limit": "Against measurements of liquid metals on crystals with a gap, this method's works of separation did worse than predicting no change. They are those of ideal, clean faces, and can be many times the measured ones, above all on diamond, SiC and nitrides. Our DFT code often warns that a k-mesh, which is shifted off Γ, lacks the crystal's symmetry. For 107 bulk crystals with that warning, the HSE06 gaps were within 0.1 eV of VASP's. Its effect on the slabs is untested.", "warnings": ["Nothing tests how far the two crystals would react in time, or whether this interface could be grown. Other faces, endings or oxygen contents can give very different values."], "caution": "Some of these results are doubtful; see the notes after them.", "substrate": {"formula": "Ba2In2O5", "space_group": "Ima2", "lattice_lengths_A": [16.691, 6.109, 5.96], "face": "(100)", "cells_in_the_ending": 1, "outer_planes_before_relaxing": "InO, O₂ at 1.9 Å, Ba₂ at 2.4 Å (the cut goes through a plane of In₂O₂, and leaves it partly filled, with InO)", "on_the_relaxed_bare_face": "each element's outermost atom lies at a depth of 0.0 Å for O, 0.4 Å for In and 2.3 Å for Ba", "hse06_gap_eV": 2.18, "r2scan_rvv10_gap_without_spin_orbit_coupling_eV": 1.34, "spin_orbit_coupling_included": true, "bare_ionisation_energy_eV": 6.03, "bare_electron_affinity_eV": 3.85}, "film": {"formula": "V8N", "space_group": "P4_2/mnm", "lattice_lengths_A": [8.673, 8.673, 2.954], "face": "(110)", "cells_in_the_ending": 1, "outer_planes_before_relaxing": "V₂, V at 0.3 Å, V₄ at 1.5 Å, V at 2.6 Å (the cut goes through a plane of V₃, and leaves it partly filled, with V₂)", "on_the_relaxed_bare_face": "each element's outermost atom lies at a depth of 0.0 Å for V and 4.3 Å for N", "note": "The lattice lengths are the unstrained crystal's, and the bare levels the strained film's.", "bare_work_function_eV": 3.85}, "fit": "2 cells of V₈N(110) on 2 of Ba₂In₂O₅(100), with [001] along [001], in 72.8 Å² and 180 atoms; the film is strained by +0.9% and −0.4% in the plane and −0.1% along its normal", "values": {"electron_barrier_eV": -0.58, "hole_barrier_eV": 2.76, "work_of_separation_J_per_m2": 3.87, "shortest_distance_across_A": 1.79, "interface_dipole_eV": 0.58}, "standard_errors": {"electron_barrier_eV": 0.58, "hole_barrier_eV": 0.58, "interface_dipole_eV": 0.58}, "definitions": {"electron_barrier_eV": "The substrate's conduction edge less the Fermi level.", "hole_barrier_eV": "The Fermi level less the substrate's valence edge.", "work_of_separation_J_per_m2": "The energy to part the interface into two relaxed slabs, with the film still strained.", "shortest_distance_across_A": "The shortest distance between an atom of the substrate and one of the film.", "interface_dipole_eV": "How far joining raises the film's levels against the substrate's, from where a common vacuum level puts them.", "standard_errors": "Rough allowances for tied endings, a field in a slab, charge in r²SCAN's bands or a semimetal's gap on the k-mesh. They aren't statistical, and leave out the method's own error."}, "search": ["the learned potential PET-MAD, with D3's dispersion, relaxed 30 placings of 3 pairs of endings, and has a work of separation of 4.01 J/m² for this one", "Ba₂In₂O₅ ends, before relaxing and in one cell of its face, in InO, O₂ at 1.9 Å, Ba₂ at 2.4 Å (the cut goes through a plane of In₂O₂, and leaves it partly filled, with InO)", "V₈N ends, before relaxing and in one cell of its face, in V₂, V at 0.3 Å, V₄ at 1.5 Å, V at 2.6 Å (the cut goes through a plane of V₃, and leaves it partly filled, with V₂)"], "other_endings": ["in the same DFT with V₈N ending in V₃, V₄N₂ at 1.6 Å, V₃ at 3.1 Å, which ranks 0.14 J/m² behind: electron barrier −0.76 eV, hole barrier 2.94 eV, dipole +0.59 eV and work of separation 3.83 J/m², with a bare work function of 3.67 eV for V₈N and V–O nearest across (its joined cell's furthest atom, of O, moved 3.28 Å; less sure, for charge in r²SCAN's own bands, a negative barrier, a rearranged joined cell, a rearranged bare slab and the start of a reaction or of mixing)", "in the same DFT with V₈N ending in V, V₄N₂ at 1.4 Å, V₃ at 2.9 Å (the cut goes through a plane of V₃, and leaves it partly filled, with V), which ranks 0.39 J/m² behind: electron barrier 0.14 eV, hole barrier 2.03 eV, dipole +0.02 eV and work of separation 3.48 J/m², with a bare work function of 4.01 eV for V₈N and V–O nearest across (its joined cell's furthest atom, of O, moved 2.01 Å; less sure, for charge in r²SCAN's own bands, a rearranged joined cell, a rearranged bare slab and the start of a reaction or of mixing)"], "bonding": "shortest distance across 1.79 Å (V–O, the film's atom first); contacts within 1.17 times their covalent radii and 0.7 Å of both atoms' shortest: V–O 13.7 per nm² at 1.79–2.05 Å, V–In 6.9 per nm² at 2.61–3.05 Å", "structure": {"cell_A": [[5.96, 0.0, 0.0], [0.0, 12.218, 0.0], [0.0, 0.0, 51.84]], "symbols": "In O O O Ba Ba O O In In O O Ba Ba O O In In O O O O Ba Ba O O In In O O Ba Ba O O In In O O O O Ba Ba O O In In O O Ba Ba O O In O In O O O Ba Ba O O In In O O Ba Ba O O In In O O O O Ba Ba O O In In O O Ba Ba O O In In O O O O Ba Ba O O In In O O Ba Ba O O In O V V V V V N N V V V V V V V V V V V V V V V V N N V V V V V V V V V V V V V V V V N N V V V V V V V V V V V V V V V V N N V V V V V V V V V V V", "substrate_atoms": 108, "positions_from_the_learned_potential_A": [[2.97, 5.39, 7.47], [3.0, 3.66, 6.77], [2.93, 0.38, 9.06], [5.78, 2.77, 9.54], [5.94, 0.22, 9.87], [3.05, 2.93, 9.75], [1.51, 4.61, 11.51], [4.45, 4.67, 11.55], [2.95, 0.0, 11.82], [5.94, 3.1, 11.59], [1.48, 1.52, 11.78], [4.42, 1.51, 11.83], [5.96, 6.02, 13.51], [2.98, 3.14, 13.51], [2.82, 5.78, 13.97], [5.8, 3.38, 13.97], [0.15, 2.68, 15.86], [3.13, 0.38, 15.86], [2.2, 2.25, 15.86], [5.18, 0.8, 15.86], [5.8, 3.38, 17.75], [2.82, 5.78, 17.75], [2.98, 3.14, 18.22], [5.96, 6.02, 18.22], [4.46, 1.5, 19.9], [1.48, 1.55, 19.9], [5.93, 3.05, 20.03], [2.95, 0.0, 20.03], [4.46, 4.61, 20.17], [1.48, 4.56, 20.17], [2.98, 2.97, 21.85], [5.96, 0.09, 21.85], [5.8, 2.73, 22.32], [2.82, 0.33, 22.32], [3.13, 5.73, 24.21], [0.15, 3.43, 24.21], [5.18, 5.31, 24.21], [2.2, 3.86, 24.21], [2.82, 0.33, 26.1], [5.8, 2.73, 26.1], [5.96, 0.09, 26.56], [2.98, 2.97, 26.56], [1.42, 4.61, 28.35], [4.44, 4.59, 28.41], [2.99, 0.03, 28.36], [5.92, 3.07, 28.2], [1.48, 1.61, 28.52], [4.49, 1.56, 28.58], [0.07, 6.33, 30.52], [2.91, 3.3, 30.17], [2.76, 5.92, 30.68], [0.84, 3.57, 32.61], [3.65, 0.68, 32.1], [3.83, 3.75, 32.75], [2.97, 11.5, 7.47], [3.0, 9.76, 6.77], [2.93, 6.49, 9.06], [5.78, 8.88, 9.54], [5.94, 6.33, 9.87], [3.05, 9.04, 9.75], [1.51, 10.72, 11.51], [4.45, 10.78, 11.55], [2.95, 6.11, 11.82], [5.94, 9.21, 11.59], [1.48, 7.63, 11.78], [4.42, 7.62, 11.83], [5.96, 12.13, 13.51], [2.98, 9.25, 13.51], [2.82, 11.89, 13.97], [5.8, 9.49, 13.97], [0.15, 8.78, 15.86], [3.13, 6.49, 15.86], [2.2, 8.36, 15.86], [5.18, 6.91, 15.86], [5.8, 9.49, 17.75], [2.82, 11.89, 17.75], [2.98, 9.25, 18.22], [5.96, 12.13, 18.22], [4.46, 7.61, 19.9], [1.48, 7.66, 19.9], [5.93, 9.16, 20.03], [2.95, 6.11, 20.03], [4.46, 10.72, 20.17], [1.48, 10.66, 20.17], [2.98, 9.08, 21.85], [5.96, 6.2, 21.85], [5.8, 8.84, 22.32], [2.82, 6.44, 22.32], [3.13, 11.84, 24.21], [0.15, 9.54, 24.21], [5.18, 11.42, 24.21], [2.2, 9.97, 24.21], [2.82, 6.44, 26.1], [5.8, 8.84, 26.1], [5.96, 6.2, 26.56], [2.98, 9.08, 26.56], [1.46, 10.65, 28.24], [4.48, 10.68, 28.28], [2.95, 6.16, 28.45], [5.92, 9.16, 28.21], [1.44, 7.69, 28.61], [4.48, 7.64, 28.6], [0.17, 12.01, 30.19], [2.98, 9.26, 30.28], [2.81, 11.88, 30.46], [5.45, 9.42, 31.2], [3.13, 6.07, 32.76], [1.0, 7.82, 32.77], [5.36, 5.72, 45.07], [0.89, 3.76, 43.96], [0.89, 7.69, 43.96], [0.88, 0.91, 43.78], [0.88, 10.53, 43.78], [5.35, 11.83, 44.12], [0.89, 5.72, 43.87], [5.36, 5.73, 42.52], [5.35, 8.83, 42.37], [5.35, 2.62, 42.37], [5.36, 11.83, 42.07], [0.89, 7.3, 40.96], [0.89, 4.15, 40.96], [0.89, 10.27, 40.82], [0.89, 1.18, 40.82], [5.36, 5.73, 39.76], [5.35, 8.71, 39.42], [5.36, 2.74, 39.43], [5.36, 11.83, 39.22], [0.89, 9.91, 37.87], [0.87, 1.54, 37.86], [0.9, 7.09, 37.83], [0.89, 4.35, 37.81], [5.36, 5.72, 37.83], [0.88, 11.84, 37.87], [5.33, 11.87, 36.5], [5.35, 2.74, 36.26], [5.39, 8.72, 36.29], [5.37, 5.72, 35.9], [0.87, 1.14, 34.93], [0.9, 10.24, 35.02], [0.87, 4.14, 34.68], [0.88, 7.31, 34.67], [5.45, 11.82, 33.76], [5.33, 2.6, 33.28], [5.56, 9.16, 32.93], [2.38, 5.72, 45.07], [3.87, 3.76, 43.96], [3.87, 7.69, 43.96], [3.86, 0.91, 43.78], [3.86, 10.53, 43.78], [2.37, 11.83, 44.12], [3.87, 5.72, 43.87], [2.38, 5.73, 42.52], [2.37, 8.83, 42.37], [2.37, 2.62, 42.37], [2.38, 11.83, 42.07], [3.87, 7.3, 40.96], [3.87, 4.15, 40.96], [3.87, 10.27, 40.82], [3.87, 1.18, 40.82], [2.38, 5.73, 39.76], [2.37, 8.71, 39.42], [2.38, 2.74, 39.43], [2.37, 11.83, 39.22], [3.87, 9.92, 37.87], [3.86, 1.54, 37.85], [3.88, 7.1, 37.83], [3.87, 4.35, 37.81], [2.38, 5.72, 37.82], [3.86, 11.84, 37.87], [2.37, 11.83, 36.5], [2.37, 2.73, 36.26], [2.41, 8.69, 36.31], [2.4, 5.72, 35.87], [3.81, 1.11, 34.93], [3.89, 10.32, 34.9], [3.9, 4.11, 34.73], [3.98, 7.46, 34.79], [2.08, 11.53, 33.68], [2.31, 2.67, 33.41], [2.42, 8.87, 33.51]], "relaxed_positions_A": [[2.97, 5.39, 7.47], [3.0, 3.66, 6.77], [2.93, 0.38, 9.06], [5.78, 2.77, 9.54], [5.94, 0.22, 9.87], [3.05, 2.93, 9.75], [1.51, 4.61, 11.51], [4.45, 4.67, 11.55], [2.95, 0.0, 11.82], [5.94, 3.1, 11.59], [1.48, 1.52, 11.78], [4.42, 1.51, 11.83], [5.96, 6.02, 13.51], [2.98, 3.14, 13.51], [2.82, 5.78, 13.97], [5.8, 3.38, 13.97], [0.15, 2.68, 15.86], [3.13, 0.38, 15.86], [2.2, 2.25, 15.86], [5.18, 0.8, 15.86], [5.8, 3.38, 17.75], [2.82, 5.78, 17.75], [2.98, 3.14, 18.22], [5.96, 6.02, 18.22], [4.46, 1.5, 19.9], [1.48, 1.55, 19.9], [5.93, 3.05, 20.03], [2.95, 0.0, 20.03], [4.46, 4.61, 20.17], [1.48, 4.56, 20.17], [2.98, 2.97, 21.85], [5.96, 0.09, 21.85], [5.8, 2.73, 22.32], [2.82, 0.33, 22.32], [3.13, 5.73, 24.21], [0.15, 3.43, 24.21], [5.18, 5.31, 24.21], [2.2, 3.86, 24.21], [2.82, 0.33, 26.1], [5.8, 2.73, 26.1], [5.96, 0.09, 26.56], [2.98, 2.97, 26.56], [1.45, 4.59, 28.31], [4.45, 4.61, 28.43], [3.01, 0.02, 28.34], [5.93, 3.07, 28.22], [1.49, 1.6, 28.51], [4.5, 1.55, 28.57], [-0.0, 6.36, 30.53], [2.91, 3.29, 30.16], [2.74, 5.93, 30.72], [0.91, 3.65, 32.63], [3.73, 0.62, 32.06], [3.88, 3.77, 32.7], [2.97, 11.5, 7.47], [3.0, 9.76, 6.77], [2.93, 6.49, 9.06], [5.78, 8.88, 9.54], [5.94, 6.33, 9.87], [3.05, 9.04, 9.75], [1.51, 10.72, 11.51], [4.45, 10.78, 11.55], [2.95, 6.11, 11.82], [5.94, 9.21, 11.59], [1.48, 7.63, 11.78], [4.42, 7.62, 11.83], [5.96, 12.13, 13.51], [2.98, 9.25, 13.51], [2.82, 11.89, 13.97], [5.8, 9.49, 13.97], [0.15, 8.78, 15.86], [3.13, 6.49, 15.86], [2.2, 8.36, 15.86], [5.18, 6.91, 15.86], [5.8, 9.49, 17.75], [2.82, 11.89, 17.75], [2.98, 9.25, 18.22], [5.96, 12.13, 18.22], [4.46, 7.61, 19.9], [1.48, 7.66, 19.9], [5.93, 9.16, 20.03], [2.95, 6.11, 20.03], [4.46, 10.72, 20.17], [1.48, 10.66, 20.17], [2.98, 9.08, 21.85], [5.96, 6.2, 21.85], [5.8, 8.84, 22.32], [2.82, 6.44, 22.32], [3.13, 11.84, 24.21], [0.15, 9.54, 24.21], [5.18, 11.42, 24.21], [2.2, 9.97, 24.21], [2.82, 6.44, 26.1], [5.8, 8.84, 26.1], [5.96, 6.2, 26.56], [2.98, 9.08, 26.56], [1.49, 10.64, 28.23], [4.5, 10.69, 28.25], [2.93, 6.15, 28.46], [5.92, 9.15, 28.23], [1.43, 7.68, 28.61], [4.46, 7.64, 28.59], [0.21, 12.0, 30.16], [2.98, 9.25, 30.29], [2.85, 11.89, 30.44], [5.48, 9.35, 31.14], [2.95, 6.06, 32.81], [1.15, 7.94, 32.68], [5.45, 5.79, 45.02], [0.98, 3.83, 43.92], [0.98, 7.75, 43.92], [0.98, 0.98, 43.73], [0.98, 10.6, 43.74], [5.44, 11.9, 44.08], [0.98, 5.79, 43.83], [5.45, 5.8, 42.47], [5.45, 8.89, 42.32], [5.45, 2.69, 42.32], [5.45, 11.9, 42.03], [0.98, 7.37, 40.91], [0.98, 4.21, 40.91], [0.98, 10.33, 40.77], [0.98, 1.25, 40.77], [5.45, 5.79, 39.72], [5.45, 8.78, 39.38], [5.45, 2.81, 39.38], [5.45, 11.9, 39.17], [0.98, 9.98, 37.83], [0.98, 1.61, 37.82], [1.0, 7.16, 37.75], [0.98, 4.42, 37.72], [5.46, 5.79, 37.8], [0.98, 11.91, 37.83], [5.44, 11.93, 36.47], [5.43, 2.82, 36.22], [5.48, 8.78, 36.23], [5.45, 5.79, 35.88], [0.98, 1.26, 34.95], [0.98, 10.28, 34.97], [0.91, 4.23, 34.59], [0.91, 7.35, 34.58], [5.63, 12.0, 33.78], [5.39, 2.58, 33.15], [5.61, 9.16, 32.91], [2.47, 5.79, 45.02], [3.96, 3.83, 43.92], [3.96, 7.75, 43.92], [3.96, 0.98, 43.73], [3.96, 10.6, 43.74], [2.46, 11.9, 44.08], [3.96, 5.79, 43.83], [2.47, 5.8, 42.47], [2.47, 8.89, 42.32], [2.47, 2.69, 42.32], [2.47, 11.9, 42.03], [3.96, 7.37, 40.91], [3.96, 4.21, 40.91], [3.96, 10.33, 40.77], [3.96, 1.25, 40.77], [2.47, 5.79, 39.72], [2.47, 8.78, 39.38], [2.47, 2.81, 39.38], [2.47, 11.9, 39.17], [3.97, 9.98, 37.83], [3.95, 1.61, 37.82], [3.96, 7.17, 37.78], [3.96, 4.42, 37.75], [2.48, 5.79, 37.76], [3.96, 11.91, 37.84], [2.48, 11.86, 36.49], [2.46, 2.81, 36.21], [2.52, 8.75, 36.25], [2.48, 5.79, 35.8], [3.93, 1.19, 34.89], [4.03, 10.36, 34.86], [4.0, 4.15, 34.63], [4.13, 7.55, 34.66], [2.28, 11.66, 33.88], [2.36, 2.65, 33.34], [2.51, 8.96, 33.49]], "largest_force_eV_per_A": 0.082}, "notes_on_the_results": {"warnings": ["Ba₂In₂O₅'s bare levels, and so the dipole, are those of its partly filled plane, and may be far from a real surface's. So may the line-up, where the crystals hardly bond.", "The Fermi level has reached r²SCAN's own conduction band, whose carriers hold it back, so the barriers are less sure. The edges are read just behind the relaxed atoms.", "A negative barrier's size isn't reliable, since the edges were corrected after the charge had settled, and the k-mesh misses the band's extremum. It means that there is little or no barrier, and that the other is about the gap.", "The joined cell has rearranged, moving an atom of O in Ba₂In₂O₅ by 2.3 Å, and another search could end elsewhere.", "The crystals have begun to react or mix, and the values include that. These atoms have lost at least half of their shortest bonds to their own crystal, and are bonded to the other: 1 O of Ba₂In₂O₅ (from In to V) and 1 In of Ba₂In₂O₅ (from O to V).", "Alone, the slab of Ba₂In₂O₅ has rearranged, moving an atom of In by 3.2 Å. Its bare levels are that slab's, and the work is measured against it."]}, "run_times": ["structure search with the learned potential PET-MAD and D3 (180 atoms): 498 s on 16 vCPUs (AMD EPYC).", "r²SCAN+rVV10 potentials and edges of a bulk crystal in our DFT code (18 atoms): 17 s on 16 vCPUs (AMD EPYC).", "HSE06 band edges of a bulk crystal in our DFT code (18 atoms): 14 s on 60 vCPUs (AMD EPYC).", "r²SCAN+rVV10 relaxation of a slab in our DFT code, 7 runs (72 to 180 atoms): 117 to 4,298 s each on 16 vCPUs (Intel Xeon).", "r²SCAN+rVV10 single point of a slab in our DFT code, 3 runs (180 atoms): 340 to 659 s each on 60 vCPUs (AMD EPYC, Intel Xeon).", "r²SCAN+rVV10 single point of a slab in our DFT code, 4 runs (72 to 108 atoms): 123 to 378 s each on 16 vCPUs (Intel Xeon)."]}